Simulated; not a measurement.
{"formula": "Fr2ZnTiS4", "space_group": "Fddd", "property": "Bader charges", "method": {"name": "r²SCAN+rVV10, with Bader's analysis of the density", "program": "our DFT code", "known_error": "In our tests on over 100 crystals, our DFT code's and VASP's mean charges of an element differed by 0.01 e in the median, and by about 0.3 e at most, in perchlorates, where our DFT code's match a calculation with all the electrons."}, "notes": ["A Bader charge is not an oxidation state: in a salt it's usually smaller, and in an alloy it also counts how the atoms share the space.", "Our own script averages the atoms' charges, and gives any maximum of the density on a bond between two like atoms of a non-metal or metalloid to those atoms.", "The values leave out spin–orbit coupling.", "The remaining notes are on the crystal's structure and ground state.", "Nearly all the compounds of Fr from which the hull is built are copies of like elements' compounds, so a missing competing phase is likelier than usual.", "The gap in r²SCAN+rVV10 is typically 20 to 30% too narrow, by our tests."], "structure": {"origin_choice": 2, "cell": {"a": 5.733, "b": 14.055, "c": 25.075}, "sites": [["Fr", "16g", 0.125, 0.125, 0.4482], ["Zn", "8a", 0.125, 0.125, 0.125], ["Ti", "8b", 0.125, 0.125, 0.625], ["S", "32h", 0.1148, 0.284, 0.9255]], "relaxed_in": "r²SCAN+rVV10", "starting_structure": "a guess, made by putting other elements into another crystal's structure, with its cell estimated from like compounds, by learned potentials and a fit to DFT's volumes"}, "values": {"mean_charges_e": {"Fr": 0.84, "Zn": 0.87, "Ti": 1.77, "S": -1.08}, "mean_basin_volumes_Å3": {"Fr": 43.1, "Zn": 13.2, "Ti": 9.9, "S": 35.4}}, "ground_state": {"method": "r²SCAN+rVV10", "program": "our DFT code", "energy_above_hull_meV_per_atom": 0, "magnetic_order": "none"}, "run_times": {"this_property": ["Our DFT code, r²SCAN+rVV10 single point with Bader charges (16 atoms, 80 k-points): 17 s on 16 vCPUs (AMD EPYC)."]}}